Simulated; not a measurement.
{"formula": "Ra2La(CO3)3F", "space_group": "P2_1/m", "property": "orbital make-up of the electronic states", "method": {"name": "r²SCAN, with Löwdin's projections of the states", "program": "our DFT code", "known_error": "In our tests on 61 crystals, our DFT code and VASP agreed within 0.05 eV on a centre and 1 point on a share nine times in ten, but another choice of orbitals often changes a share by 10 to 60% of itself, and typically moves a centre by 0.1 eV, or by 0.3 for an early metal's d and 0.7 for a metal's p."}, "notes": ["Our DFT code projects the states on free atoms' orbitals, made orthogonal by Löwdin's method, and our own script averages over energy, so counts and shares are approximate.", "A shell's centre is the mean energy of the middle 80% of its filled states, over all its element's atoms, and its marks are the means around their 10% and 90% points. Its count includes its share of the bonds, so a formally empty shell has one too.", "What a shell has below the lowest energy that is counted, as in the 2s bands of N, O and F, is left out, so its count can be short.", "Energies are from the valence-band top, and states are counted down to −12 eV. A shell may have gaps between its marks, so its centre is a mean and needn't be a level. Weight in a distant band can pull a mark far out, and the centre too.", "The shares of the highest filled and the lowest empty state are means over any states that are degenerate with them. Those within 0.3 eV can differ, since a flatter band nearby can outweigh that state.", "The rest of the states lies in shells that aren't named, such as most elements' outer s, or in no orbital, as between the atoms. Most metals' empty p shells aren't projected on, so their neighbours' counts and shares take in part of that weight.", "The empty d shell of Ra is projected on for the shares, and not for the counts.", "The d shells of Ra and La are wide enough to take in part of the neighbours' states, so their weight in the filled states can be too high.", "The f shell of La is empty in the free atom, so its count is mixed in from other states, and its weight in the filled states depends much on the projection.", "r²SCAN puts the empty f levels of La too low, so their share of the lowest empty states can be too high.", "The values leave out spin–orbit coupling.", "The remaining notes are on the crystal's structure and ground state.", "Nearly all the compounds of Ra from which the hull is built are copies of like elements' compounds, so a missing competing phase is likelier than usual.", "The gap in r²SCAN is typically 20 to 30% too narrow, by our tests."], "structure": {"cell": {"a": 6.758, "b": 5.17, "c": 13.434, "beta": 102.33}, "sites": [["Ra", "2e", 0.2154, 0.25, 0.4245], ["Ra", "2e", 0.2734, 0.25, 0.0839], ["La", "2e", 0.2285, 0.25, 0.739], ["C", "2e", 0.6698, 0.25, 0.3687], ["C", "2e", 0.7456, 0.25, 0.0756], ["C", "2e", 0.7898, 0.25, 0.773], ["O", "2e", 0.6151, 0.25, 0.7958], ["O", "2e", 0.8059, 0.25, 0.3138], ["O", "2e", 0.8605, 0.25, 0.0116], ["O", "4f", 0.1176, 0.5363, 0.2367], ["O", "4f", 0.3189, 0.5338, 0.8948], ["O", "4f", 0.3975, 0.5328, 0.6066], ["F", "2e", 0.987, 0.25, 0.576]], "relaxed_in": "r²SCAN", "starting_structure": "a guess, made by putting other elements into another crystal's structure, with its cell estimated from like compounds, by learned potentials and a fit to DFT's volumes"}, "values": {"filled_shells": {"La 5d": {"electrons_per_atom": 1.1, "centre_eV": -3.93, "lower_mark_eV": -7.6, "upper_mark_eV": -1.1}, "La 4f": {"electrons_per_atom": 0.2, "centre_eV": -2.5, "lower_mark_eV": -6.4, "upper_mark_eV": -0.6}, "C 2p": {"electrons_per_atom": 1.4, "centre_eV": -5.93, "lower_mark_eV": -6.9, "upper_mark_eV": -5.5}, "O 2p": {"electrons_per_atom": 4.8, "centre_eV": -3.16, "lower_mark_eV": -7.1, "upper_mark_eV": -0.9}, "F 2p": {"electrons_per_atom": 5.7, "centre_eV": -3.32, "lower_mark_eV": -3.6, "upper_mark_eV": -2.8}}, "shares_within_0.3_eV_of_the_valence_band_top_percent": {"O 2p": 97, "Ra 6d": 1, "La 5d": 1, "the rest": 1}, "shares_within_0.3_eV_of_the_conduction_band_bottom_percent": {"La 4f": 96, "La 5d": 1, "O 2p": 1, "C 2p": 1, "the rest": 1}, "shares_of_the_highest_filled_state_percent": {"O 2p": 99, "the rest": 1}, "shares_of_the_lowest_empty_state_percent": {"La 4f": 86, "C 2p": 6, "La 5d": 4, "O 2p": 2, "the rest": 1}}, "ground_state": {"method": "r²SCAN", "program": "our DFT code", "energy_above_hull_meV_per_atom": 1, "magnetic_order": "none"}, "run_times": {"this_property": ["Our DFT code, r²SCAN single point with density of states, 2 runs (32 atoms, 60 k-points, 495-point k-mesh for the density of states): 99 s to 2.1 min each on 16 vCPUs (Intel Xeon).", "Of these, the runs added for the analysis of the shells (methods run: r²SCAN) used 33 vCPU-minutes.", "Of these, the runs added for the analysis of the band edges (methods run: r²SCAN) used 26 vCPU-minutes.", "A calculation may also rest on runs that weren't added for it."]}}